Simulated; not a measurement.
{"material": "Pm-3m Sr₃SnO(110) on Pm-3m LaAlO₃(110)", "family": "metals on semiconductors and insulators", "design": {"substrate": "LaAlO3 Pm-3m", "film": "Sr3SnO", "fit": 1}, "method": "One abrupt interface between two stoichiometric slabs in vacuum, at 0 K, with the film strained to the substrate. Indices are on the axes of each space group's standard setting. Each crystal was relaxed beforehand in r²SCAN+rVV10 in VASP. The learned potential PET-MAD ranked its faces and endings, and with D3 chose the arrangement, and but for magnetic metals and some other magnets set the film's thinning and inner displacements and each slab's far face, which DFT holds as they are. r²SCAN+rVV10 in our DFT code (PAW, 480 eV, dipole correction) relaxed up to 6 Å on each side of the interface, and the same atoms of each slab alone, for up to three pairs of endings. The values are those of the pair with the highest work of separation less the cost of its two cuts, which is the potential's less what the bare slabs gain in DFT. Band edges are those of the unstrained bulk crystals in HSE06, plus any spin–orbit shift from r²SCAN in VASP, lined up by the atoms' potentials in each slab's middle, and followed to the interface along any field there.", "check_against_measurements": {"summary": "The barriers were compared with published measurements on 249 pairs, whatever face was measured and with a pair's two barriers related by its measured gap, and were 0.45 eV off for electrons and 0.53 for holes (root mean square), with the largest misses on wide gaps. Their differences between two substrates under one metal beat predicting none, though for electrons only narrowly without the gaps of over 5 eV, but those between two metals on one substrate didn't: they were 0.44 eV off against 0.38, though 70% of those measured at 0.2 eV or more had the right sign. The works were compared with those of 62 pairs, mostly from liquid drops on ceramics or glass and then raised by 28% (the median by which the solid metals' calculated surface energies exceed their liquids' measured surface tensions), and were 0.76 J/m² too high on average, most of all on nitrides, SiC and diamond, and their differences were worse than predicting none (1.04 against 0.54 J/m²). The dipole is unchecked. Where two metals' barriers were calculated to differ by 0.65 eV or more, the measured difference was typically a third of that, so a ranking of metals is the calculation's, and may not hold in real contacts. The 25 electron barriers that were calculated at 0.6 eV or less, with 1.5 eV or more for holes, were 0.5 eV too low on average. About a fifth of the library was added after this comparison: most of its magnets, ordered alloys and semimetals, every crystal of over 24 atoms, and those with Pr, Nd or a noble gas. Eleven electron barriers with those metals, seven of them Cr's, were then 0.77 eV off, or 0.43 without Cr on BN, which was 2.2 eV too low. Three more were stopped unfinished.", "properties": {"electron barrier": {"bar": "missed, with an error in a change of substrate of 0.63 eV, against a bar of 0.40 and 1.31 for predicting no change", "least_change_taken_as_resolved": "0.65 eV"}, "hole barrier": {"bar": "missed, with an error in a change of substrate of 0.80 eV, against a bar of 0.40 and 1.71 for predicting no change", "least_change_taken_as_resolved": "0.8 eV"}}, "failed": {"a barrier's change between two metals on one substrate": "an error of 0.44 eV, against a bar of 0.40 and 0.38 for predicting no change", "work of separation": "an error in a change of 1.04 J/m², against a bar of 0.45 and 0.54 for predicting no change"}}, "known_limit": "Against measurements of liquid metals on crystals with a gap, this method's works of separation did worse than predicting no change. They are those of ideal, clean faces, and can be many times the measured ones, above all on diamond, SiC and nitrides.", "warnings": ["Nothing tests how far the two crystals would react in time, or whether this interface could be grown. Other faces, endings or oxygen contents can give very different values."], "caution": "Some of these results are doubtful; see the notes after them.", "substrate": {"formula": "LaAlO3", "space_group": "Pm-3m", "lattice_lengths_A": [3.775, 3.775, 3.775], "face": "(110)", "cells_in_the_ending": 1, "outer_planes_before_relaxing": "O, LaAlO at 1.3 Å, O₂ at 2.7 Å (the cut goes through a plane of O₂, and leaves it partly filled, with O)", "on_the_relaxed_bare_face": "each element's outermost atom lies at a depth of 0.0 Å for O, 0.9 Å for La and 1.1 Å for Al", "hse06_gap_eV": 4.87, "r2scan_rvv10_gap_without_spin_orbit_coupling_eV": 4.0, "spin_orbit_coupling_included": true, "bare_ionisation_energy_eV": 7.39, "bare_electron_affinity_eV": 2.52}, "film": {"formula": "Sr3SnO", "space_group": "Pm-3m", "lattice_lengths_A": [5.131, 5.131, 5.131], "face": "(110)", "cells_in_the_ending": 1, "outer_planes_before_relaxing": "Sr, SrSnO at 1.8 Å (the cut goes through a plane of Sr₂, and leaves it partly filled, with Sr)", "on_the_relaxed_bare_face": "each element's outermost atom lies at a depth of 0.0 Å for Sr, 1.5 Å for O and 1.5 Å for Sn", "note": "The lattice lengths are the unstrained crystal's, and the bare levels the strained film's.", "bare_work_function_eV": 1.97}, "fit": "1 cell of Sr₃SnO(110) on 2 of LaAlO₃(110), with [001] along [1-10], in 40.3 Å² and 90 atoms; the film is strained by +4.0% and +4.0% in the plane and −1.8% along its normal", "values": {"electron_barrier_eV": 0.51, "hole_barrier_eV": 4.36, "work_of_separation_J_per_m2": 0.92, "shortest_distance_across_A": 2.45, "interface_dipole_eV": -1.06}, "standard_errors": {"electron_barrier_eV": 0.26, "hole_barrier_eV": 0.26, "interface_dipole_eV": 0.26}, "definitions": {"electron_barrier_eV": "The substrate's conduction edge less the Fermi level.", "hole_barrier_eV": "The Fermi level less the substrate's valence edge.", "work_of_separation_J_per_m2": "The energy to part the interface into two relaxed slabs, with the film still strained.", "shortest_distance_across_A": "The shortest distance between an atom of the substrate and one of the film.", "interface_dipole_eV": "How far joining raises the film's levels against the substrate's, from where a common vacuum level puts them.", "standard_errors": "Rough allowances for tied endings, a field in a slab, charge in r²SCAN's bands or a semimetal's gap on the k-mesh. They aren't statistical, and leave out the method's own error."}, "search": ["the learned potential PET-MAD, with D3's dispersion, relaxed 32 placings, and has a work of separation of 1.06 J/m² for this one", "LaAlO₃ ends, before relaxing and in one cell of its face, in O, LaAlO at 1.3 Å, O₂ at 2.7 Å (the cut goes through a plane of O₂, and leaves it partly filled, with O)", "Sr₃SnO ends, before relaxing and in one cell of its face, in Sr, SrSnO at 1.8 Å (the cut goes through a plane of Sr₂, and leaves it partly filled, with Sr)"], "other_endings": [], "bonding": "shortest distance across 2.45 Å (Sr–O, the film's atom first); contacts within 1.17 times their covalent radii and 0.7 Å of both atoms' shortest: Sr–O 7.4 per nm² at 2.45–2.69 Å, Sn–La 2.5 per nm² at 3.82 Å", "structure": {"cell_A": [[0.0, 5.338, 0.0], [-7.55, 0.0, 0.0], [0.0, 0.0, 48.0]], "symbols": "O La Al O O O La Al O O O La Al O O O La Al O O O La Al O O O La Al O O O La Al O O O La Al O O O La Al O O O La Al O O O La Al O O O La Al O O O La Al O O O La Al O O Sr Sr Sn O Sr Sr Sr Sn O Sr Sr Sr Sn O Sr Sr Sr Sn O Sr", "substrate_atoms": 70, "positions_from_the_learned_potential_A": [[-1.89, 4.32, 7.43], [-3.77, 5.28, 8.4], [-1.89, 2.82, 8.5], [-3.77, 2.53, 8.33], [-1.89, 1.28, 9.64], [-1.89, 3.9, 9.96], [-3.78, 2.65, 11.14], [-1.89, 0.0, 11.11], [-3.77, 0.02, 11.12], [-1.89, 4.06, 12.52], [-1.89, 1.38, 12.41], [-3.77, 0.0, 13.79], [-1.89, 2.67, 13.79], [-3.77, 2.67, 13.79], [-1.89, 1.33, 15.13], [-1.89, 4.0, 15.13], [-3.77, 2.67, 16.46], [-1.89, 0.0, 16.46], [-3.77, 0.0, 16.46], [-1.89, 4.0, 17.79], [-1.89, 1.33, 17.79], [-3.77, 0.0, 19.13], [-1.89, 2.67, 19.13], [-3.77, 2.67, 19.13], [-1.85, 1.4, 20.56], [-1.93, 4.06, 20.41], [-3.79, 2.68, 21.68], [-1.86, 5.32, 21.82], [-3.77, 0.11, 21.85], [-1.98, 3.83, 22.95], [-1.79, 1.16, 23.41], [-3.77, 5.31, 24.39], [-1.86, 2.73, 24.37], [-3.8, 2.41, 24.65], [-1.99, 4.12, 25.51], [-5.66, 4.32, 7.43], [-7.55, 5.28, 8.4], [-5.66, 2.82, 8.5], [-7.55, 2.53, 8.33], [-5.66, 1.28, 9.64], [-5.66, 3.9, 9.96], [-0.0, 2.65, 11.14], [-5.66, 0.0, 11.11], [-7.55, 0.02, 11.12], [-5.66, 4.06, 12.52], [-5.66, 1.38, 12.41], [0.0, 0.0, 13.79], [-5.66, 2.67, 13.79], [0.0, 2.67, 13.79], [-5.66, 1.33, 15.13], [-5.66, 4.0, 15.13], [0.0, 2.67, 16.46], [-5.66, 0.0, 16.46], [0.0, 0.0, 16.46], [-5.66, 4.0, 17.79], [-5.66, 1.33, 17.79], [0.0, 0.0, 19.13], [-5.66, 2.67, 19.13], [0.0, 2.67, 19.13], [-5.69, 1.37, 20.54], [-5.62, 4.04, 20.45], [-7.54, 2.66, 21.78], [-5.69, 0.0, 21.85], [-0.0, 5.26, 21.81], [-5.55, 3.92, 23.03], [-5.75, 1.24, 23.36], [-0.06, 5.22, 24.89], [-5.67, 2.8, 24.41], [-7.53, 2.7, 24.55], [-5.55, 4.22, 25.67], [-7.03, 3.04, 40.57], [-1.74, 0.37, 39.14], [-5.66, 0.37, 39.09], [-1.44, 3.04, 39.14], [-3.75, 3.03, 37.69], [-7.51, 3.04, 37.19], [-5.4, 0.37, 35.6], [-1.77, 0.37, 35.61], [-5.47, 3.03, 35.6], [-7.35, 3.03, 33.84], [-3.58, 3.03, 33.84], [-1.67, 0.36, 32.01], [-5.56, 0.33, 32.11], [-1.74, 3.05, 32.1], [-3.85, 2.99, 30.51], [-0.11, 3.05, 29.93], [-5.67, 0.37, 28.59], [-1.91, 0.5, 28.4], [-5.48, 2.92, 28.77], [-3.62, 3.14, 27.11]], "relaxed_positions_A": [[-1.89, 4.32, 7.43], [-3.77, 5.28, 8.4], [-1.89, 2.82, 8.5], [-3.77, 2.53, 8.33], [-1.89, 1.28, 9.64], [-1.89, 3.9, 9.96], [-3.78, 2.65, 11.14], [-1.89, 0.0, 11.11], [-3.77, 0.02, 11.12], [-1.89, 4.06, 12.52], [-1.89, 1.38, 12.41], [-3.77, 0.0, 13.79], [-1.89, 2.67, 13.79], [-3.77, 2.67, 13.79], [-1.89, 1.33, 15.13], [-1.89, 4.0, 15.13], [-3.77, 2.67, 16.46], [-1.89, 0.0, 16.46], [-3.77, 0.0, 16.46], [-1.89, 4.0, 17.79], [-1.89, 1.33, 17.79], [-3.77, 0.0, 19.13], [-1.89, 2.67, 19.13], [-3.77, 2.67, 19.13], [-1.85, 1.42, 20.57], [-1.96, 4.1, 20.37], [-3.79, 2.67, 21.7], [-1.85, 5.31, 21.83], [-3.77, 0.13, 21.85], [-1.99, 3.79, 22.91], [-1.75, 1.14, 23.42], [-3.79, 5.33, 24.38], [-1.86, 2.74, 24.35], [-3.81, 2.41, 24.61], [-2.02, 4.12, 25.49], [-5.66, 4.32, 7.43], [-7.55, 5.28, 8.4], [-5.66, 2.82, 8.5], [-7.55, 2.53, 8.33], [-5.66, 1.28, 9.64], [-5.66, 3.9, 9.96], [-0.0, 2.65, 11.14], [-5.66, 0.0, 11.11], [-7.55, 0.02, 11.12], [-5.66, 4.06, 12.52], [-5.66, 1.38, 12.41], [0.0, 0.0, 13.79], [-5.66, 2.67, 13.79], [0.0, 2.67, 13.79], [-5.66, 1.33, 15.13], [-5.66, 4.0, 15.13], [0.0, 2.67, 16.46], [-5.66, 0.0, 16.46], [0.0, 0.0, 16.46], [-5.66, 4.0, 17.79], [-5.66, 1.33, 17.79], [0.0, 0.0, 19.13], [-5.66, 2.67, 19.13], [0.0, 2.67, 19.13], [-5.69, 1.38, 20.53], [-5.6, 4.05, 20.42], [-7.53, 2.63, 21.84], [-5.7, -0.0, 21.84], [-0.0, 5.25, 21.72], [-5.54, 3.9, 22.99], [-5.79, 1.25, 23.34], [-0.09, 5.24, 25.16], [-5.68, 2.82, 24.4], [-7.53, 2.74, 24.57], [-5.54, 4.22, 25.65], [-6.99, 3.13, 40.65], [-1.7, 0.46, 39.22], [-5.62, 0.46, 39.17], [-1.4, 3.13, 39.22], [-3.72, 3.12, 37.77], [-7.47, 3.13, 37.26], [-5.36, 0.46, 35.68], [-1.73, 0.46, 35.69], [-5.44, 3.12, 35.68], [-7.31, 3.12, 33.92], [-3.54, 3.12, 33.92], [-1.62, 0.46, 32.12], [-5.53, 0.43, 32.17], [-1.69, 3.14, 32.15], [-3.76, 3.1, 30.58], [-0.01, 3.14, 30.02], [-5.56, 0.46, 28.71], [-1.83, 0.57, 28.49], [-5.38, 3.02, 28.84], [-3.57, 3.18, 27.15]], "largest_force_eV_per_A": 0.078}, "notes_on_the_results": {"warnings": ["LaAlO₃'s bare levels, and so the dipole, are those of its partly filled plane, and may be far from a real surface's. So may the line-up, where the crystals hardly bond.", "Sr₃SnO has few states at its Fermi level, which its faces, strain or doping can therefore move, and it's calculated without spin–orbit coupling. On this k-mesh its slab shows a gap of 0.52 eV, within which that level is unsure, and the standard errors allow half of it."]}, "run_times": ["structure search with the learned potential PET-MAD and D3 (90 atoms): 174 s on 16 vCPUs (Intel Xeon).", "r²SCAN+rVV10 potentials and edges of a bulk crystal in our DFT code (5 atoms): 4 s on 16 vCPUs (AMD EPYC).", "HSE06 band edges of a bulk crystal in our DFT code (5 atoms): 5 s on 16 vCPUs (AMD EPYC).", "r²SCAN+rVV10 relaxation of a slab in our DFT code, 2 runs (70 to 90 atoms): 86 to 355 s each on 16 vCPUs (AMD EPYC, Intel Xeon).", "r²SCAN+rVV10 single point of a slab in our DFT code (90 atoms): 334 s on 60 vCPUs (Intel Xeon).", "r²SCAN+rVV10 single point of a slab in our DFT code (70 atoms): 389 s on 16 vCPUs (Intel Xeon).", "r²SCAN+rVV10 relaxation of a slab in our DFT code (20 atoms): 92 s on 16 vCPUs (Intel Xeon).", "r²SCAN+rVV10 single point of a slab in our DFT code (20 atoms): 217 s on 16 vCPUs (Intel Xeon)."]}